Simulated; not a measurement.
{"formula": "Tl8Po3", "space_group": "C2/m", "property": "orbital make-up of the electronic states", "method": {"name": "r²SCAN+rVV10, with Löwdin's projections of the states", "program": "our DFT code", "known_error": "In our tests on 61 crystals, our DFT code and VASP agreed within 0.05 eV on a centre and 1 point on a share nine times in ten, but another choice of orbitals often changes a share by 10 to 60% of itself, and typically moves a centre by 0.1 eV, or by 0.3 for an early metal's d and 0.7 for a metal's p."}, "notes": ["Our DFT code projects the states on free atoms' orbitals, made orthogonal by Löwdin's method, and our own script averages over energy, so counts and shares are approximate.", "A shell's centre is the mean energy of the middle 80% of its filled states, over all its element's atoms, and its marks are the means around their 10% and 90% points. Its count includes its share of the bonds, so a formally empty shell has one too.", "Energies are from the Fermi level, and states are counted down to −17 eV. A shell may have gaps between its marks, so its centre is a mean and needn't be a level. Weight in a distant band can pull a mark far out, and the centre too.", "Densities of states are of both spins, and are converged to about 5%, except beside narrow peaks and in dips. Those at the Fermi level are averaged over about 0.1 eV, so beside a steep edge they take in its tail.", "The rest of the states lies in shells that aren't named, such as most elements' outer s, or in no orbital, as between the atoms.", "These states are calculated without spin–orbit coupling, which would split Po 6p and Tl 6p.", "The remaining notes are on the crystal's structure and ground state.", "Nearly all the compounds of Po from which the hull is built are copies of like elements' compounds, so a missing competing phase is likelier than usual."], "structure": {"cell": {"a": 11.883, "b": 4.585, "c": 13.717, "beta": 107.89}, "sites": [["Tl", "4i", 0.1802, 0, 0.2717], ["Tl", "4i", 0.2687, 0, 0.9113], ["Tl", "4i", 0.3706, 0, 0.5411], ["Tl", "4i", 0.4571, 0, 0.179], ["Po", "2a", 0, 0, 0], ["Po", "4i", 0.0945, 0, 0.6491]], "relaxed_in": "r²SCAN+rVV10", "starting_structure": "a guess, made by putting other elements into another crystal's structure, with its cell estimated from like compounds, by learned potentials and a fit to DFT's volumes"}, "values": {"filled_shells": {"Tl 6s": {"electrons_per_atom": 1.7, "centre_eV": -5.69, "lower_mark_eV": -7.8, "upper_mark_eV": -1.8}, "Tl 6p": {"electrons_per_atom": 1.3, "centre_eV": -3.69, "lower_mark_eV": -10.5, "upper_mark_eV": -0.6}, "Po 6p": {"electrons_per_atom": 4.1, "centre_eV": -2.11, "lower_mark_eV": -5.4, "upper_mark_eV": -0.7}}, "states_at_the_fermi_level_per_eV_per_atom": 0.24, "mean_states_per_eV_per_atom_in_ranges_from_the_fermi_level": {"−1.5 to 0 eV": 0.46, "−0.3 to 0 eV": 0.31, "0 to 0.3 eV": 0.25, "0 to 1.5 eV": 0.4}, "shares_at_the_fermi_level_percent": {"Tl 6p": 65, "Po 6p": 21, "Tl 6s": 10, "the rest": 4}, "states_at_the_fermi_level_per_eV_per_atom_of_its_element": {"Tl 6s": 0.034, "Tl 6p": 0.22, "Po 6p": 0.18}}, "ground_state": {"method": "r²SCAN+rVV10", "program": "our DFT code", "energy_above_hull_meV_per_atom": 31, "magnetic_order": "none"}, "notes_on_the_results": {"notes": ["Within 1.5 eV of the Fermi level the density of states, per eV and atom and averaged over about 0.1 eV, is highest (0.65) at the lower end of that range. Within 1.5 eV of the Fermi level it is lowest (0.24) at +0.10 eV.", "The remaining notes are on the crystal's structure and ground state.", "Spin–orbit coupling takes the ground state's density of states at the Fermi level from 0.24 to 0.35 per eV per atom."]}, "run_times": {"this_property": ["Our DFT code, r²SCAN+rVV10 single point with density of states (11 atoms, 9×9×9 k-mesh, 16×16×16 k-mesh for the density of states): 7.4 min on 16 vCPUs (Intel Xeon)."]}}